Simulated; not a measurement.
{"formula": "CdTi(SO4)3", "space_group": "R3c", "property": "effective masses", "method": {"name": "r²SCAN without spin–orbit coupling or phonons, as the bare bands' conductivity masses, averaged over each edge's carriers at 300 K", "program": "The DFT code and BoltzTraP2 26.3.1"}, "notes": ["A carrier's mass is the harmonic mean over directions.", "The distance to the next band is the least at one k-point, among the states within 0.1 eV of the edge.", "Coordinates of k are in the reciprocal axes of the conventional cell.", "The remaining notes are on the crystal's structure and ground state.", "The gap in r²SCAN is typically 20 to 30% too narrow, by our tests."], "caution": "Some of these results are doubtful; see the notes after them.", "values": {"electron_mass_mₑ": 6.6, "electron_masses_by_direction_mₑ": {"in the ab plane": 7.0, "along c": 6.0}, "electron_density_of_states_mass_mₑ": 14, "effective_density_of_conduction_states_at_300_K_per_cm3": 1.3e+21, "conduction_bottom_at": "Γ", "distance_to_the_next_conduction_band_eV": 0.0, "hole_mass_mₑ": 13, "hole_masses_by_direction_mₑ": {"in the ab plane": 23, "along c": 6.6}, "hole_density_of_states_mass_mₑ": 20, "effective_density_of_valence_states_at_300_K_per_cm3": 2.2e+21, "valence_top_at": "near k = (0, 0, 0.78)", "distance_to_the_next_valence_band_eV": 0.0}, "structure": {"cell": {"a": 8.157, "c": 24.498}, "sites": [["Cd", "6a", 0, 0, 0.016], ["Ti", "6a", 0, 0, 0.2084], ["S", "18b", 0.0542, 0.3645, 0.2816], ["O", "18b", 0.0655, 0.2602, 0.9683], ["O", "18b", 0.0901, 0.2426, 0.5766], ["O", "18b", 0.0933, 0.2221, 0.2546], ["O", "18b", 0.1919, 0.4416, 0.3287]], "relaxed_in": "r²SCAN", "starting_structure": "a guess, made by putting other elements into another crystal's structure, and relaxing or resizing it with learned potentials"}, "ground_state": {"method": "r²SCAN", "program": "dft", "energy_above_hull_meV_per_atom": 0, "magnetic_order": "none"}, "notes_on_the_results": {"notes": ["Two bands meet at the conduction bottom, to within 5 meV.", "Two bands meet at the valence top, to within 5 meV.", "The interpolation failed our checks on a uniform k-mesh of 100 points, so these masses are from one of 343, with any finer points near the band edges.", "The remaining notes are on the crystal's structure and ground state.", "The crystal's relaxation moved far from the starting structure."], "on_the_method": {"known_error": "We have no test on bands as narrow as its electrons' and holes', whose masses depend strongly on the functional, and whose real carriers often hop as small polarons."}}, "run_times": {"this_property": ["r²SCAN single point with band energies, 12 runs (34 atoms, 25 k-points): from 19 s (bands at 17 k-points) to 4.6 min (bands at 320 k-points) on 16 vCPUs (Intel Xeon), summing to 28 min.", "BoltzTraP2, band interpolation and Boltzmann transport (34 atoms, 16 bands, 396 irreducible k-points): 10 s on 4 vCPUs (Intel Xeon).", "BoltzTraP2, band interpolation and Boltzmann transport (34 atoms, 16 bands, 1,152 irreducible k-points): 57 s on 32 vCPUs (AMD EPYC).", "Together these used 7.9 vCPU-hours."]}}